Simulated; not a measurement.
{"film": "amorphous In–Ga–Zn oxide (In:Ga:Zn = 1:4:1)", "defect": "an added N₂ molecule", "series": "N₂ molecules in amorphous In–Ga–Zn oxide (In:Ga:Zn = 1:4:1), from site to site", "method": "Plane-wave PAW DFT in our DFT code, at the one k-point (¼, ¼, ¼) and at the film's own fixed lattice. r²SCAN found the structures, with the middle of a smooth cutoff at 330 eV in the searches and then at 540 eV. HSE06, DD-PBE0 and HISS are single points at those structures, at 510 eV. DD-PBE0 has 1/ε∞ = 0.294 of exact exchange, by the film's calculated ε∞, and HISS is a double range-separated hybrid. An even number of electrons was relaxed without spin, and then tested for a lower magnetic state in r²SCAN, but not in the hybrids. \"HSE06, relaxed\" is no single point, but has each structure converged again in HSE06. At each charge DFT relaxed starting structures about the site. Where a first round of those gave a form of the wanted sort, with an even number of electrons, a learned potential proposed more. The lowest form of that sort was taken, which needn't be the lowest in the cell. Where hops were searched, it then settled, step by step, into any lower minimum that it reaches with its charge kept, either over less than 0.2 eV or, if that minimum is no hop away, by a way no higher than its lowest hop. The film wasn't annealed about it. Only whole, neutral N₂ was searched. The first starts lay within about 3.5 Å of the chosen O, and were followed wherever they relaxed to. No dispersion correction was added, which would lower a molecule's energy in the film. Its turning and rattling are treated as harmonic vibrations, which is crude in a wide void. A hop moves the defect by over 1.5 Å, or changes which anions are bonded to each other. It keeps its charge all the way, and in r²SCAN has a barrier back of at least 0.15 eV. Ways on which the charge leaves for a band weren't aimed at, and don't count. A hop may only cross the void that it's in, and leaving that can take several times as much, so the lowest doesn't show how mobile it is. It starts beside its cell's widest void, so the barriers to leaving that are probably higher than those between narrower places. A hop's barrier is r²SCAN's highest saddle over the start, with no zero-point energy or correction for images. Where it has several, those within 0.1 eV of that one were tested too, and some lower ones, as where its prefactor is large. Its rate adds the waiting time over any of them that lengthens the wait by a quarter or more in some method. An untested one may still be the slowest. A rate is along that one way, and counts no time in any minimum but the start. A hop's end may fall further. A single hop may be undone, so these aren't the activation energies of diffusion. Climbing-image nudged elastic bands (NEBs) ran towards the likeliest neighbouring minima. A saddle was sought at each hump, and any that converged was relaxed down both sides, until saddles, or NEBs with no hump, joined the two ends, or a few rounds had run. The lowest hops found are given, with each sort of end in turn. Rates are from harmonic transition-state theory with quantum modes and no thermal expansion, times Skodje and Truhlar's tunnelling factor for a parabolic barrier. A prefactor is one saddle's rate divided by exp(−barrier/kT), so it includes the zero-point energy, which the barrier leaves out. Every method's rate has r²SCAN's prefactor, in which any other mode within 15 cm⁻¹ of zero counts as 15. The modes are the whole cell's, at the lower cutoff. Structures and charges are r²SCAN's. A way that was still unjoined after a few rounds of NEBs was dropped, unless those put it under every joined hop, in which case more were run. In, Ga and Zn count as bonded to O, F or N within 2.65, 2.35 and 2.5 Å, and to Cl within 0.35 more. Two anions are bonded within 2.1 Å, or 2.3 with Cl. A metal's count of O leaves out an added O₂. Its bond to O is broken or made if it passes that length by 0.15 Å on both sides.", "film's_making": "The film is modelled by 8 cubic, periodic and stoichiometric cells of 174 atoms, with no surface and no hydrogen of their own. A learned potential cooled each from a melt, at 10 K/ps from 1,900 to 700 K, at no pressure. r²SCAN relaxed the cells to zero pressure, though a cube keeps a shear stress of about 1 GPa, and aged them: it put a vacancy (neutral, and +2) or a proton at each O, or a hydride beside each metal atom, relaxed, undid that and relaxed again, and kept any form that was over 0.04 eV lower with no O–O or metal–metal bond. A wider search can still find lower ones. A sputtered or ALD film isn't made so, and its structure may differ.", "known_errors": "At 14 sites of seven such defects in two compositions, r²SCAN's search was repeated with about twice the starts and paths. Two, of F and Cl in an O's place, found lower starts and hadn't ended. Of the others' 14 lowest barriers, eight stayed within 0.05 eV, and six fell, by 3 to 23%, so a lower hop is often missed. Converged again in cells four times as large, in r²SCAN at the lower cutoff, 13 barriers moved by 0.06 eV (root mean square; 4% of their mean), and one of them by about 20%. Another, which moves 26 atoms, didn't converge there. At the same structures, 94 r²SCAN barriers, none of them O₂'s, differed in VASP by 0.05 eV (root mean square; 4% of their mean), and the oxide ion's by 9%. Against the RPA at the same structures, 131 barriers of F, Cl, N₂ and the oxide ion differed by 8% in r²SCAN, 4% in HSE06, 5% in DD-PBE0 and 14% in HISS (root mean squares, over their mean of 1.3 eV). These defects' prefactors weren't tested, and nor was the harmonic approximation.", "lab_check": "We know of no measured barrier or rate that is surely this defect's, so these values are unchecked.", "cell": {"atoms": "In12 Ga48 Zn12 O102", "side_Å": 12.86, "film's_density_g/cm³": 5.53}, "site": "cell 5, site 155, an O that was chosen beside its cell's widest void", "charges": [{"charge": "0", "start": {"it_is": "an N₂ molecule", "bonds": ["N–N at 1.094 Å"], "its_anions": [{"atom": "N", "its_metals_(and_how_many_O_each_has)": "none", "Bader_charge_e": -0.01}, {"atom": "N", "its_metals_(and_how_many_O_each_has)": "In at 2.48 Å (5 O)", "Bader_charge_e": -0.11}]}, "search": "12 relaxations at neighbouring places, 12 NEBs and 10 saddles, some of which may be the same", "hops": [{"hop": "N₂ moves to another place", "its_move_Å": 4.6, "saddles_on_the_way": 2, "at_the_highest": "a rearrangement on the way", "film's_change": {"furthest_move": "N by 4.72 Å", "move_over_0.5_Å": "2 N, 2 Ga, 3 O and 1 Zn", "bonds_broken": "1 In–O, 1 Ga–O and 1 Zn–O", "bonds_made": "1 In–O, 5 Ga–O and 1 Zn–O"}, "saddle": {"its_unstable_mode_moves_most": "Ga", "bonds": ["N–N at 1.096 Å"], "its_anions": [{"atom": "N", "its_metals_(and_how_many_O_each_has)": "none", "Bader_charge_e": -0.04}, {"atom": "N", "its_metals_(and_how_many_O_each_has)": "none", "Bader_charge_e": -0.08}], "moving_O's_metals": "Ga at 1.91 Å (5 O), Ga at 2.07 Å (5 O), In at 2.17 Å (5 O)", "atoms_within_3.5_Å_of_the_moving_O_xyz": "O 0.00 0.00 0.00; Ga 0.65 1.22 -1.32; Ga -1.14 1.45 0.93; In -1.61 -1.46 0.04; N 0.16 -0.76 2.51; O -2.20 -0.02 1.51; O 0.03 2.69 -0.07; O 2.31 1.55 -0.42; O -0.88 1.22 -2.41; Ga 2.46 -1.52 0.51; O -1.49 -1.80 -2.04; N -0.26 -0.25 3.38; O -3.16 0.23 -1.31; O -1.15 -2.89 1.55", "imaginary_wavenumber_cm⁻¹": 107}, "end": {"it_is": "an N₂ molecule", "bonds": ["N–N at 1.095 Å"], "its_anions": [{"atom": "N", "its_metals_(and_how_many_O_each_has)": "none", "Bader_charge_e": -0.05}, {"atom": "N", "its_metals_(and_how_many_O_each_has)": "none", "Bader_charge_e": -0.03}]}, "end_over_the_start_eV": {"r²SCAN": 0.28, "HSE06": 0.27, "DD-PBE0": 0.26, "HISS": 0.39, "HSE06, relaxed": 0.25}, "barrier_eV": {"r²SCAN": 1.86, "HSE06": 1.92, "DD-PBE0": 1.96, "HISS": 2.1, "HSE06, relaxed": 1.92}, "barrier's_range_across_methods": {"eV": 0.25, "percent_of_their_mean": 13}, "repeats": [{"method": "Exact exchange with RPA correlation in our DFT code, on r²SCAN's orbitals, with a screening cutoff of 200 eV and at the same k-point and structures. The program warns of so coarse a mesh, but in one InGaZnO₄ cell a 2×2×2 one moved a level and two barriers of vacancies or H by under 0.01 eV (about 1% of a barrier).", "barrier_eV": 1.88}], "zero-point_change_eV": -0.05, "rates": {"100 °C": {"prefactor_THz": 120.0, "log10_of_the_rate_per_second": {"r²SCAN": -11.0, "HSE06": -11.9, "DD-PBE0": -12.4, "HISS": -14.4, "HSE06, relaxed": -11.9}, "range_in_decades": 3.3}, "250 °C": {"prefactor_THz": 100.0, "log10_of_the_rate_per_second": {"r²SCAN": -3.9, "HSE06": -4.5, "DD-PBE0": -4.8, "HISS": -6.3, "HSE06, relaxed": -4.5}, "range_in_decades": 2.4}, "400 °C": {"prefactor_THz": 94.0, "log10_of_the_rate_per_second": {"r²SCAN": 0.1, "HSE06": -0.4, "DD-PBE0": -0.7, "HISS": -1.8, "HSE06, relaxed": -0.4}, "range_in_decades": 1.8}}}], "barriers_of_the_other_hops_that_were_found,_in_r²SCAN_at_the_lower_cutoff_eV": [2.09, 3.12, 3.15, 3.17, 4.09]}], "note_on_the_runs": "A run of rough relaxations has up to four, with the time of all and the steps of the longest.", "run_times": ["rough r²SCAN relaxations of a search, in our DFT code, 3 runs (176 atoms): 588 to 809 s each on 4 vCPUs (AMD EPYC).", "rough r²SCAN bands, with their saddles and descents, in our DFT code, 12 runs (176 atoms): 232 to 6,756 s each on 4 vCPUs (AMD EPYC, Intel Xeon).", "r²SCAN saddle search and single point, in our DFT code (176 atoms): 268 s on 8 vCPUs (AMD EPYC).", "single points in HSE06, DD-PBE0, HISS, with the search for lower states, in our DFT code, 2 runs (176 atoms): 39 to 43 s each on one H100.", "HSE06 saddle search and single point, in our DFT code (176 atoms): 31 s on one H100.", "r²SCAN relaxation and single point, in our DFT code (176 atoms): 290 s on 8 vCPUs (AMD EPYC).", "HSE06 relaxation and single point, in our DFT code (176 atoms): 31 s on one H100.", "the whole cell's rough r²SCAN force constants, by finite differences, in our DFT code, 3 runs (176 atoms): 245 to 275 s each on one H100.", "single point with r²SCAN, then the RPA, in our DFT code, 2 runs (176 atoms): 98 to 99 s each on one H100.", "single points in r²SCAN, HSE06, DD-PBE0, HISS, with the search for lower states, in our DFT code, 2 runs (176 atoms): 41 to 47 s each on one H100."]}